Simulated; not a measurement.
{"material": "amorphous Si₆₅Y₃₅ oxide", "family": "silicate, aluminate and oxynitride glasses", "design": {"Al": 0, "Mg": 0, "Sr": 0, "La": 0, "Y": 35, "Sc": 0, "Ta": 0, "Ti": 0, "nitrogen": 0}, "nominal_atomic_percent": {"Si": 23.01, "Y": 12.39, "O": 64.6}, "method": "One small cell of this glass, which a learned potential quenched from the melt. r²SCAN in the DFT code relaxed the atoms without spin, in a cell whose volume the potential had set, and HSE06 was run on the result. A gap lies between a cell's highest filled and lowest empty levels at Γ, so tail and defect states count. The formation energy is from the elements' crystals and O₂ and N₂ molecules, with no correction. The quench is many orders of magnitude faster than any real melt's, and the glass has no hydrogen or pores, so a deposited film may be denser or lighter. This composition may crystallise or unmix when it is really melted.", "check_against_measurements": "None of these values has been checked against measurements.", "atoms_in_the_cell": {"O": 53, "Si": 19, "Y": 10}, "shows_crystalline_order": false, "formation_energy_ev_per_atom": -3.23, "r2scan_gap_ev": 4.917, "hse06_gap_ev": 6.003, "relaxation": {"converged": true, "steps": 7, "energy_change_ev": -0.114, "largest_force_left_ev_per_angstrom": 0.03}, "structure_from_the_learned_potential": {"cubic_cell_side_angstrom": 10.484, "positions_angstrom": {"O": [[1.342, 4.103, 9.274], [0.489, 4.178, 2.872], [1.39, 8.162, 5.398], [7.182, 2.118, 4.986], [8.552, 2.991, 3.013], [1.016, 0.575, 4.825], [2.553, 8.814, 7.877], [2.99, 0.119, 2.302], [2.84, 8.886, 0.177], [3.981, 1.236, 9.259], [6.368, 4.281, 8.279], [4.372, 4.689, 9.997], [0.509, 9.16, 9.57], [4.291, 5.948, 7.565], [4.77, 4.234, 4.79], [7.665, 1.817, 7.832], [0.439, 5.722, 7.132], [8.48, 6.788, 7.495], [8.786, 5.48, 2.392], [9.095, 0.603, 3.82], [5.026, 10.207, 0.675], [4.851, 6.907, 4.524], [3.157, 2.57, 1.387], [2.021, 1.654, 7.483], [4.014, 3.391, 7.693], [2.95, 4.946, 3.129], [8.793, 9.928, 8.426], [7.065, 4.708, 0.579], [8.947, 9.864, 0.647], [4.077, 9.407, 4.803], [6.995, 5.626, 5.275], [7.099, 9.955, 6.44], [9.267, 7.882, 4.458], [10.032, 6.016, 9.626], [9.542, 2.872, 5.507], [6.239, 10.378, 8.898], [6.069, 5.283, 2.771], [2.898, 2.433, 4.038], [2.217, 4.48, 5.653], [5.07, 1.643, 2.987], [4.314, 0.983, 6.585], [6.182, 2.055, 0.043], [9.115, 4.198, 7.964], [9.658, 3.538, 0.706], [1.929, 6.848, 9.234], [10.186, 1.265, 9.676], [4.233, 8.311, 2.348], [7.267, 7.374, 1.561], [0.96, 6.758, 3.265], [1.532, 5.61, 0.984], [6.424, 8.979, 3.872], [0.614, 1.344, 2.223], [0.282, 9.252, 3.056]], "Si": [[7.324, 5.805, 1.734], [1.49, 5.426, 2.576], [7.468, 0.202, 7.86], [1.957, 8.514, 9.353], [4.773, 4.673, 8.436], [3.478, 1.642, 2.693], [9.482, 4.025, 2.226], [3.17, 3.992, 4.469], [0.389, 7.988, 4.144], [5.39, 0.751, 9.961], [3.615, 1.85, 7.773], [4.876, 8.394, 3.834], [0.268, 0.397, 3.441], [1.112, 5.576, 9.905], [5.686, 5.51, 4.358], [3.745, 9.5, 1.352], [8.68, 2.112, 4.362], [9.582, 5.797, 8.057], [9.72, 10.19, 9.762]], "Y": [[5.103, 3.69, 1.182], [8.336, 8.979, 2.446], [5.683, 0.576, 4.931], [1.081, 2.393, 0.411], [7.474, 3.724, 6.508], [0.713, 3.407, 6.972], [7.988, 3.178, 9.698], [7.645, 7.808, 5.872], [2.409, 6.624, 6.838], [2.414, 10.166, 6.105]]}}, "structure_relaxed_by_dft": {"cubic_cell_side_angstrom": 10.484, "positions_angstrom": {"O": [[1.365, 4.087, 9.284], [0.455, 4.185, 2.881], [1.358, 8.188, 5.4], [7.174, 2.144, 5.019], [8.537, 2.996, 3.03], [1.007, 0.586, 4.832], [2.543, 8.793, 7.882], [2.97, 0.109, 2.309], [2.844, 8.904, 0.17], [3.985, 1.229, 9.229], [6.401, 4.325, 8.287], [4.332, 4.716, 9.931], [0.496, 9.047, 9.586], [4.334, 5.945, 7.503], [4.742, 4.24, 4.736], [7.694, 1.822, 7.845], [0.472, 5.722, 7.144], [8.494, 6.758, 7.495], [8.766, 5.482, 2.368], [9.072, 0.606, 3.872], [5.019, 10.262, 0.693], [4.791, 6.902, 4.494], [3.201, 2.544, 1.402], [2.052, 1.669, 7.448], [4.088, 3.377, 7.652], [2.904, 4.952, 3.13], [8.83, 9.924, 8.427], [7.043, 4.756, 0.55], [8.938, 9.87, 0.629], [4.06, 9.405, 4.799], [6.946, 5.635, 5.27], [7.125, 9.941, 6.485], [9.234, 7.865, 4.461], [10.061, 6.036, 9.622], [9.546, 2.886, 5.509], [6.29, 10.417, 8.942], [6.055, 5.316, 2.748], [2.893, 2.421, 4.021], [2.222, 4.461, 5.663], [5.084, 1.532, 3.056], [4.327, 0.957, 6.581], [6.136, 2.115, 0.031], [9.152, 4.198, 7.984], [9.638, 3.518, 0.704], [1.993, 6.801, 9.232], [10.328, 1.175, 9.676], [4.268, 8.33, 2.328], [7.256, 7.396, 1.557], [0.933, 6.768, 3.279], [1.512, 5.604, 0.987], [6.42, 8.947, 3.92], [0.551, 1.347, 2.232], [0.237, 9.265, 3.067]], "Si": [[7.314, 5.831, 1.719], [1.448, 5.431, 2.581], [7.506, 0.208, 7.89], [1.974, 8.466, 9.36], [4.8, 4.684, 8.391], [3.521, 1.616, 2.701], [9.459, 4.025, 2.22], [3.141, 3.969, 4.45], [0.353, 8.003, 4.156], [5.383, 0.781, 9.961], [3.641, 1.85, 7.752], [4.861, 8.396, 3.832], [0.241, 0.406, 3.459], [1.127, 5.56, 9.901], [5.651, 5.52, 4.329], [3.747, 9.519, 1.35], [8.661, 2.123, 4.384], [9.614, 5.797, 8.065], [9.765, 10.141, 9.761]], "Y": [[5.048, 3.775, 1.128], [8.31, 9.001, 2.418], [5.722, 0.531, 4.976], [1.089, 2.378, 0.42], [7.498, 3.753, 6.52], [0.718, 3.397, 6.972], [7.948, 3.211, 9.7], [7.639, 7.799, 5.906], [2.438, 6.642, 6.83], [2.394, 10.171, 6.116]]}}, "run_times": ["a learned potential's quench at 7 K/ps in LAMMPS, 4 melts to a run, 4 runs (401 to 404 atoms): 5,010 to 5,789 s each on 4 vCPUs (AMD EPYC).", "a learned potential's quench of 6 small cells in LAMMPS (79 atoms): 173 s on 4 vCPUs (AMD EPYC).", "r²SCAN relaxation, 6 runs (79 to 82 atoms): 19 to 78 s each on 16 vCPUs (AMD EPYC, Intel Xeon).", "r²SCAN single point, 6 runs (79 to 82 atoms): 6 to 10 s each on 16 vCPUs (AMD EPYC).", "HSE06 single point, 6 runs (79 to 82 atoms): 12 to 36 s each on 16 vCPUs (AMD EPYC)."]}